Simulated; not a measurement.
{"series": "Reactions of HfF4 in the gas: exchange at Hf–F", "what_changes": "the other molecule", "about": "These values are gathered from the members' own records, and the series may have further members that aren't given here. A pair of members is compared in the methods that have both. The methods disagree on it if two put it in opposite orders, each by more than any stated margin, and it's otherwise too close to tell if one is within that margin. Signs are counted likewise. A percentage is null where the mean size is within the margin. Agreement between methods doesn't show that they're right.", "quantities": [{"quantity": "the reaction's enthalpy at 298 K, in kJ/mol", "methods_and_checks": ["Single points in def2-TZVPD in PySCF, on ωB97X-D3(BJ) structures (or in a few cases ωB97X-V's) that the learned potential OrbMol-v2 proposed, with harmonic thermal terms. Each is one reaction of free molecules in the gas, which was listed by rule, and the pair may react faster in another way. Against measurements on small molecules, ωB97M-V missed three of our five marks. Its reaction enthalpies are off by 7 kJ/mol on average (8%) in 27 cases with no transition metal, which passed, and by 20 (24%) in 14 with one, which missed. Its 16 rates of abstraction are off threefold on average, which passed. Its 12 other rates are off twentyfold, and their changes between like cases by 106%, which missed. The worst are its only two of transition metals: Ti(NMe2)4 with NH3 is ten million times too slow, for no known reason, and Fe(CO)4 with H2, which changes spin, 20,000 times too fast. Its 20 activation energies are off by 7 kJ/mol (42%), which missed. In that order CCSD(T), which lacks that Ti case, is off by 6%, 16%, elevenfold, eightfold and 21%. Four more cases have no calculated rate. Nearly all the rates are of silanes and germanes, and none is of Mo, W, Ru, Rh or Ir, nor of an exchange between centres, a silylation, an addition to an oxo or a transfer of O."], "members": [{"member": "HfF4 + (CH3)2NNH2 → Hf(CH3N(CH3)NH)F3 + HF", "ωB97M-V": 49.5, "PW6B95-D3(BJ)": 48.7, "PBE0-D3(BJ)": 49.7, "r²SCAN-D4": 56.7}, {"member": "HfF4 + (CH3)3CNH2 → Hf((CH3)3CNH)F3 + HF", "ωB97M-V": 96.3, "PW6B95-D3(BJ)": 93.6, "PBE0-D3(BJ)": 92.9, "r²SCAN-D4": 101.7}, {"member": "HfF4 + Al(C2H5)3 → Hf(C2H5)F3 + Al(C2H5)2F", "note": "Its own record has doubts.", "ωB97M-V": 12.8, "PW6B95-D3(BJ)": 9.9, "PBE0-D3(BJ)": 12.6, "r²SCAN-D4": 13.1}, {"member": "HfF4 + Al(CH3)2Cl → HfClF3 + Al(CH3)2F", "note": "Its own record has doubts.", "ωB97M-V": -1.2, "PW6B95-D3(BJ)": -2.8, "PBE0-D3(BJ)": 0.0, "r²SCAN-D4": -1.1}, {"member": "HfF4 + Al(CH3)3 → Hf(CH3)F3 + Al(CH3)2F", "note": "Its own record has doubts.", "ωB97M-V": 11.1, "PW6B95-D3(BJ)": 9.9, "PBE0-D3(BJ)": 12.4, "r²SCAN-D4": 13.5}, {"member": "HfF4 + Al(N(CH3)2)3 → Hf(N(CH3)2)F3 + Al(N(CH3)2)2F", "note": "Its own record has doubts.", "ωB97M-V": 0.6, "PW6B95-D3(BJ)": -2.7, "PBE0-D3(BJ)": -2.4, "r²SCAN-D4": -0.5}, {"member": "HfF4 + AlCl3 → HfClF3 + AlCl2F", "note": "Its own record has doubts.", "ωB97M-V": -1.9, "PW6B95-D3(BJ)": -2.9, "PBE0-D3(BJ)": -0.7, "r²SCAN-D4": -2.4}, {"member": "HfF4 + AlH(CH3)2 → HfHF3 + Al(CH3)2F", "note": "Its own record has doubts.", "ωB97M-V": 16.1, "PW6B95-D3(BJ)": 17.9, "PBE0-D3(BJ)": 20.3, "r²SCAN-D4": 22.3}, {"member": "HfF4 + AlH3 → HfHF3 + AlH2F", "note": "Its own record has doubts.", "ωB97M-V": 24.3, "PW6B95-D3(BJ)": 26.2, "PBE0-D3(BJ)": 28.7, "r²SCAN-D4": 30.8}, {"member": "HfF4 + AlI3 → HfF3I + AlFI2", "note": "Its own record has doubts.", "ωB97M-V": 4.6, "PW6B95-D3(BJ)": 6.4, "PBE0-D3(BJ)": 9.4, "r²SCAN-D4": 3.5}, {"member": "HfF4 + BBr3 → HfBrF3 + BBr2F", "note": "Its own record has doubts.", "ωB97M-V": -48.1, "PW6B95-D3(BJ)": -47.8, "PBE0-D3(BJ)": -45.0, "r²SCAN-D4": -46.8}, {"member": "HfF4 + BCl3 → HfClF3 + BCl2F", "note": "Its own record has doubts.", "ωB97M-V": -39.6, "PW6B95-D3(BJ)": -40.5, "PBE0-D3(BJ)": -37.8, "r²SCAN-D4": -39.1}, {"member": "HfF4 + BH3 → HfHF3 + BH2F", "ωB97M-V": 62.4, "PW6B95-D3(BJ)": 60.8, "PBE0-D3(BJ)": 62.4, "r²SCAN-D4": 69.7}, {"member": "HfF4 + CH3C(O)OH → Hf(CH3C(O)O)F3 + HF", "note": "Its own record has doubts.", "ωB97M-V": -3.1, "PW6B95-D3(BJ)": -1.1, "PBE0-D3(BJ)": 0.2, "r²SCAN-D4": 1.2}, {"member": "HfF4 + CH3CH(CH3)OH → Hf(CH3CH(CH3)O)F3 + HF", "note": "Its own record has doubts.", "ωB97M-V": 27.0, "PW6B95-D3(BJ)": 24.1, "PBE0-D3(BJ)": 25.0, "r²SCAN-D4": 31.5}, {"member": "HfF4 + CH3CH2OH → Hf(CH3CH2O)F3 + HF", "ωB97M-V": 28.5, "PW6B95-D3(BJ)": 25.8, "PBE0-D3(BJ)": 26.7, "r²SCAN-D4": 32.5}, {"member": "HfF4 + CH3OH → Hf(CH3O)F3 + HF", "ωB97M-V": 29.8, "PW6B95-D3(BJ)": 27.4, "PBE0-D3(BJ)": 28.5, "r²SCAN-D4": 33.6}, {"member": "HfF4 + CH3SH → Hf(CH3S)F3 + HF", "ωB97M-V": 96.7, "PW6B95-D3(BJ)": 91.5, "PBE0-D3(BJ)": 88.5, "r²SCAN-D4": 96.0}, {"member": "HfF4 + Ga(CH3)3 → Hf(CH3)F3 + Ga(CH3)2F", "ωB97M-V": 81.5, "PW6B95-D3(BJ)": 78.7, "PBE0-D3(BJ)": 80.7, "r²SCAN-D4": 81.7}, {"member": "HfF4 + GeH4 → HfHF3 + GeH3F", "ωB97M-V": 158.0, "PW6B95-D3(BJ)": 159.4, "PBE0-D3(BJ)": 161.8, "r²SCAN-D4": 167.6}, {"member": "HfF4 + H2O2 → Hf(OOH)F3 + HF", "ωB97M-V": 28.5, "PW6B95-D3(BJ)": 28.6, "PBE0-D3(BJ)": 30.6, "r²SCAN-D4": 27.1}, {"member": "HfF4 + HBr → HfBrF3 + HF", "ωB97M-V": 25.6, "PW6B95-D3(BJ)": 22.5, "PBE0-D3(BJ)": 19.2, "r²SCAN-D4": 26.5}, {"member": "HfF4 + HCOOH → Hf(HCOO)F3 + HF", "note": "Its own record has doubts.", "ωB97M-V": 9.1, "PW6B95-D3(BJ)": 11.5, "PBE0-D3(BJ)": 12.8, "r²SCAN-D4": 13.5}, {"member": "HfF4 + HCl → HfClF3 + HF", "ωB97M-V": 23.5, "PW6B95-D3(BJ)": 21.1, "PBE0-D3(BJ)": 18.4, "r²SCAN-D4": 24.3}, {"member": "HfF4 + HI → HfF3I + HF", "ωB97M-V": 41.4, "PW6B95-D3(BJ)": 36.7, "PBE0-D3(BJ)": 32.6, "r²SCAN-D4": 41.5}, {"member": "HfF4 + HN(CH3)2 → Hf(N(CH3)2)F3 + HF", "note": "Its own record has doubts.", "ωB97M-V": 103.2, "PW6B95-D3(BJ)": 100.7, "PBE0-D3(BJ)": 97.5, "r²SCAN-D4": 105.7}, {"member": "HfF4 + In(CH3)3 → Hf(CH3)F3 + In(CH3)2F", "ωB97M-V": 93.1, "PW6B95-D3(BJ)": 89.5, "PBE0-D3(BJ)": 91.0, "r²SCAN-D4": 89.5}, {"member": "HfF4 + N2H4 → Hf(NH2NH)F3 + HF", "note": "Its own record has doubts.", "ωB97M-V": 58.2, "PW6B95-D3(BJ)": 57.7, "PBE0-D3(BJ)": 57.4, "r²SCAN-D4": 63.1}, {"member": "HfF4 + PH3 → Hf(PH2)F3 + HF", "ωB97M-V": 167.2, "PW6B95-D3(BJ)": 163.0, "PBE0-D3(BJ)": 155.0, "r²SCAN-D4": 167.7}, {"member": "HfF4 + Si2Cl6 → Hf(SiCl3)F3 + SiCl3F", "note": "Its own record has doubts.", "ωB97M-V": 68.7, "PW6B95-D3(BJ)": 69.8, "PBE0-D3(BJ)": 80.8, "r²SCAN-D4": 74.8}, {"member": "HfF4 + Si2H6 → Hf(SiH3)F3 + SiH3F", "ωB97M-V": 91.0, "PW6B95-D3(BJ)": 92.0, "PBE0-D3(BJ)": 97.1, "r²SCAN-D4": 100.2}, {"member": "HfF4 + Si2H6 → HfHF3 + SiH3SiH2F", "ωB97M-V": 94.9, "PW6B95-D3(BJ)": 97.9, "PBE0-D3(BJ)": 101.0, "r²SCAN-D4": 104.7}, {"member": "HfF4 + SiCl(CH3)3 → HfClF3 + SiF(CH3)3", "ωB97M-V": -17.6, "PW6B95-D3(BJ)": -19.2, "PBE0-D3(BJ)": -15.0, "r²SCAN-D4": -18.9}, {"member": "HfF4 + SiCl4 → HfClF3 + SiCl3F", "note": "Its own record has doubts.", "ωB97M-V": -29.9, "PW6B95-D3(BJ)": -30.2, "PBE0-D3(BJ)": -26.8, "r²SCAN-D4": -31.9}, {"member": "HfF4 + SiH(CH3)3 → HfHF3 + SiF(CH3)3", "ωB97M-V": 56.2, "PW6B95-D3(BJ)": 60.4, "PBE0-D3(BJ)": 62.8, "r²SCAN-D4": 64.5}, {"member": "HfF4 + SiH2Cl2 → Hf(SiHCl2)F3 + HF", "note": "Its own record has doubts.", "ωB97M-V": 218.6, "PW6B95-D3(BJ)": 210.5, "PBE0-D3(BJ)": 206.6, "r²SCAN-D4": 221.9}, {"member": "HfF4 + SiH2Cl2 → HfClF3 + SiH2ClF", "ωB97M-V": -22.5, "PW6B95-D3(BJ)": -23.2, "PBE0-D3(BJ)": -19.7, "r²SCAN-D4": -23.0}, {"member": "HfF4 + SiH2Cl2 → HfHF3 + SiHCl2F", "ωB97M-V": 67.0, "PW6B95-D3(BJ)": 71.2, "PBE0-D3(BJ)": 73.5, "r²SCAN-D4": 74.2}, {"member": "HfF4 + SiH2I2 → HfF3I + SiH2FI", "ωB97M-V": -16.6, "PW6B95-D3(BJ)": -15.4, "PBE0-D3(BJ)": -10.6, "r²SCAN-D4": -16.3}, {"member": "HfF4 + SiH3N(CH3)2 → Hf(N(CH3)2)F3 + SiH3F", "note": "Its own record has doubts.", "ωB97M-V": 25.4, "PW6B95-D3(BJ)": 21.6, "PBE0-D3(BJ)": 24.9, "r²SCAN-D4": 24.5}, {"member": "HfF4 + SiH4 → Hf(SiH3)F3 + HF", "ωB97M-V": 222.0, "PW6B95-D3(BJ)": 215.8, "PBE0-D3(BJ)": 205.6, "r²SCAN-D4": 224.5}, {"member": "HfF4 + SiHCl3 → Hf(SiCl3)F3 + HF", "note": "Its own record has doubts.", "ωB97M-V": 217.2, "PW6B95-D3(BJ)": 208.2, "PBE0-D3(BJ)": 205.0, "r²SCAN-D4": 220.3}, {"member": "HfF4 + SnCl4 → HfClF3 + SnCl3F", "note": "Its own record has doubts.", "ωB97M-V": 52.5, "PW6B95-D3(BJ)": 52.8, "PBE0-D3(BJ)": 53.8, "r²SCAN-D4": 49.5}, {"member": "HfF4 + TiCl4 → HfClF3 + TiCl3F", "ωB97M-V": -5.6, "PW6B95-D3(BJ)": -0.3, "PBE0-D3(BJ)": -2.1, "r²SCAN-D4": -3.5}, {"member": "HfF4 + Zn(C2H5)2 → Hf(C2H5)F3 + Zn(C2H5)F", "ωB97M-V": 98.9, "PW6B95-D3(BJ)": 95.9, "PBE0-D3(BJ)": 96.5, "r²SCAN-D4": 99.1}], "agreement": {"margin": 4.0, "all methods": {"on_each_member's_sign": {"agree": 39, "disagree": 0, "too_close_to_tell": 6}, "on_each_pair's_order": {"agree": 909, "disagree": 5, "too_close_to_tell": 76}}, "PW6B95-D3(BJ) against ωB97M-V": {"on_each_member's_sign": {"agree": 40, "disagree": 0, "too_close_to_tell": 5}, "on_each_pair's_order": {"agree": 922, "disagree": 0, "too_close_to_tell": 68}, "mean_difference": -1.19, "mean_absolute_difference_as_percent_of_the_mean_size": 4.4, "mean_absolute_difference_in_changes_between_members_as_percent_of_their_mean_size": 4.8}, "PBE0-D3(BJ) against ωB97M-V": {"on_each_member's_sign": {"agree": 40, "disagree": 0, "too_close_to_tell": 5}, "on_each_pair's_order": {"agree": 915, "disagree": 3, "too_close_to_tell": 72}, "mean_difference": -0.3, "mean_absolute_difference_as_percent_of_the_mean_size": 7.4, "mean_absolute_difference_in_changes_between_members_as_percent_of_their_mean_size": 8.9}, "r²SCAN-D4 against ωB97M-V": {"on_each_member's_sign": {"agree": 39, "disagree": 0, "too_close_to_tell": 6}, "on_each_pair's_order": {"agree": 924, "disagree": 1, "too_close_to_tell": 65}, "mean_difference": 2.53, "mean_absolute_difference_as_percent_of_the_mean_size": 5.5, "mean_absolute_difference_in_changes_between_members_as_percent_of_their_mean_size": 5.7}}}, {"quantity": "the enthalpy of the fastest path's highest saddle over the free reactants at 298 K, in kJ/mol", "methods_and_checks": ["Single points in def2-TZVPD in PySCF, on ωB97X-D3(BJ) structures (or in a few cases ωB97X-V's) that the learned potential OrbMol-v2 proposed, with harmonic thermal terms. Each is one reaction of free molecules in the gas, which was listed by rule, and the pair may react faster in another way. Against measurements on small molecules, ωB97M-V missed three of our five marks. Its reaction enthalpies are off by 7 kJ/mol on average (8%) in 27 cases with no transition metal, which passed, and by 20 (24%) in 14 with one, which missed. Its 16 rates of abstraction are off threefold on average, which passed. Its 12 other rates are off twentyfold, and their changes between like cases by 106%, which missed. The worst are its only two of transition metals: Ti(NMe2)4 with NH3 is ten million times too slow, for no known reason, and Fe(CO)4 with H2, which changes spin, 20,000 times too fast. Its 20 activation energies are off by 7 kJ/mol (42%), which missed. In that order CCSD(T), which lacks that Ti case, is off by 6%, 16%, elevenfold, eightfold and 21%. Four more cases have no calculated rate. Nearly all the rates are of silanes and germanes, and none is of Mo, W, Ru, Rh or Ir, nor of an exchange between centres, a silylation, an addition to an oxo or a transfer of O."], "members": [{"member": "HfF4 + Al(C2H5)3 → Hf(C2H5)F3 + Al(C2H5)2F", "note": "Its own record has doubts.", "ωB97M-V": -53.4, "PW6B95-D3(BJ)": -54.5, "PBE0-D3(BJ)": -44.9, "r²SCAN-D4": -49.1}, {"member": "HfF4 + BBr3 → HfBrF3 + BBr2F", "note": "Its own record has doubts.", "ωB97M-V": -12.9, "PW6B95-D3(BJ)": -8.8, "PBE0-D3(BJ)": -4.9, "r²SCAN-D4": -9.0}, {"member": "HfF4 + BCl3 → HfClF3 + BCl2F", "note": "Its own record has doubts.", "ωB97M-V": -15.3, "PW6B95-D3(BJ)": -10.0, "PBE0-D3(BJ)": -8.0, "r²SCAN-D4": -13.4}, {"member": "HfF4 + CH3C(O)OH → Hf(CH3C(O)O)F3 + HF", "note": "Its own record has doubts.", "ωB97M-V": -30.5, "PW6B95-D3(BJ)": -23.9, "PBE0-D3(BJ)": -25.9, "r²SCAN-D4": -35.6}, {"member": "HfF4 + CH3CH(CH3)OH → Hf(CH3CH(CH3)O)F3 + HF", "note": "Its own record has doubts.", "ωB97M-V": -15.1, "PW6B95-D3(BJ)": -11.4, "PBE0-D3(BJ)": -14.2, "r²SCAN-D4": -18.2}, {"member": "HfF4 + HBr → HfBrF3 + HF", "ωB97M-V": 13.0, "PW6B95-D3(BJ)": 14.8, "PBE0-D3(BJ)": 6.6, "r²SCAN-D4": -0.3}, {"member": "HfF4 + HCOOH → Hf(HCOO)F3 + HF", "note": "Its own record has doubts.", "ωB97M-V": -19.5, "PW6B95-D3(BJ)": -13.2, "PBE0-D3(BJ)": -13.7, "r²SCAN-D4": -22.6}, {"member": "HfF4 + HCl → HfClF3 + HF", "ωB97M-V": 9.2, "PW6B95-D3(BJ)": 12.1, "PBE0-D3(BJ)": 3.8, "r²SCAN-D4": -4.0}, {"member": "HfF4 + HI → HfF3I + HF", "ωB97M-V": 29.2, "PW6B95-D3(BJ)": 28.9, "PBE0-D3(BJ)": 20.5, "r²SCAN-D4": 14.5}, {"member": "HfF4 + PH3 → Hf(PH2)F3 + HF", "ωB97M-V": 137.6, "PW6B95-D3(BJ)": 137.0, "PBE0-D3(BJ)": 124.4, "r²SCAN-D4": 123.2}, {"member": "HfF4 + Si2H6 → Hf(SiH3)F3 + SiH3F", "ωB97M-V": 132.3, "PW6B95-D3(BJ)": 124.3, "PBE0-D3(BJ)": 132.0, "r²SCAN-D4": 128.0}, {"member": "HfF4 + Si2H6 → HfHF3 + SiH3SiH2F", "ωB97M-V": 85.1, "PW6B95-D3(BJ)": 80.3, "PBE0-D3(BJ)": 87.6, "r²SCAN-D4": 85.2}, {"member": "HfF4 + SiCl(CH3)3 → HfClF3 + SiF(CH3)3", "ωB97M-V": 26.7, "PW6B95-D3(BJ)": 29.0, "PBE0-D3(BJ)": 36.1, "r²SCAN-D4": 30.1}, {"member": "HfF4 + SiCl4 → HfClF3 + SiCl3F", "note": "Its own record has doubts.", "ωB97M-V": 39.0, "PW6B95-D3(BJ)": 35.4, "PBE0-D3(BJ)": 48.1, "r²SCAN-D4": 41.8}, {"member": "HfF4 + SiH(CH3)3 → HfHF3 + SiF(CH3)3", "ωB97M-V": 72.2, "PW6B95-D3(BJ)": 69.2, "PBE0-D3(BJ)": 75.3, "r²SCAN-D4": 72.2}, {"member": "HfF4 + SiH2Cl2 → Hf(SiHCl2)F3 + HF", "note": "Its own record has doubts.", "ωB97M-V": 197.9, "PW6B95-D3(BJ)": 193.3, "PBE0-D3(BJ)": 185.9, "r²SCAN-D4": 186.2}, {"member": "HfF4 + SiH2Cl2 → HfClF3 + SiH2ClF", "ωB97M-V": 23.5, "PW6B95-D3(BJ)": 23.9, "PBE0-D3(BJ)": 29.3, "r²SCAN-D4": 24.3}, {"member": "HfF4 + SiH2Cl2 → HfHF3 + SiHCl2F", "ωB97M-V": 61.8, "PW6B95-D3(BJ)": 57.6, "PBE0-D3(BJ)": 65.6, "r²SCAN-D4": 61.3}, {"member": "HfF4 + SiH2I2 → HfF3I + SiH2FI", "ωB97M-V": 31.0, "PW6B95-D3(BJ)": 27.2, "PBE0-D3(BJ)": 34.3, "r²SCAN-D4": 31.3}, {"member": "HfF4 + SiH4 → Hf(SiH3)F3 + HF", "ωB97M-V": 200.1, "PW6B95-D3(BJ)": 196.1, "PBE0-D3(BJ)": 180.7, "r²SCAN-D4": 183.6}, {"member": "HfF4 + SiHCl3 → Hf(SiCl3)F3 + HF", "note": "Its own record has doubts.", "ωB97M-V": 197.1, "PW6B95-D3(BJ)": 191.9, "PBE0-D3(BJ)": 185.1, "r²SCAN-D4": 185.1}, {"member": "HfF4 + SnCl4 → HfClF3 + SnCl3F", "note": "Its own record has doubts.", "ωB97M-V": -12.5, "PW6B95-D3(BJ)": -10.0, "PBE0-D3(BJ)": -5.3, "r²SCAN-D4": -16.1}], "agreement": {"margin": 4.0, "all methods": {"on_each_member's_sign": {"agree": 20, "disagree": 0, "too_close_to_tell": 2}, "on_each_pair's_order": {"agree": 211, "disagree": 3, "too_close_to_tell": 17}}, "PW6B95-D3(BJ) against ωB97M-V": {"on_each_member's_sign": {"agree": 22, "disagree": 0}, "on_each_pair's_order": {"agree": 213, "disagree": 0, "too_close_to_tell": 18}, "mean_difference": -0.332, "mean_absolute_difference_as_percent_of_the_mean_size": 5.6, "mean_absolute_difference_in_changes_between_members_as_percent_of_their_mean_size": 5.7}, "PBE0-D3(BJ) against ωB97M-V": {"on_each_member's_sign": {"agree": 21, "disagree": 0, "too_close_to_tell": 1}, "on_each_pair's_order": {"agree": 214, "disagree": 2, "too_close_to_tell": 15}, "mean_difference": 0.0864, "mean_absolute_difference_as_percent_of_the_mean_size": 11.1, "mean_absolute_difference_in_changes_between_members_as_percent_of_their_mean_size": 11.0}, "r²SCAN-D4 against ωB97M-V": {"on_each_member's_sign": {"agree": 20, "disagree": 0, "too_close_to_tell": 2}, "on_each_pair's_order": {"agree": 215, "disagree": 2, "too_close_to_tell": 14}, "mean_difference": -4.45, "mean_absolute_difference_as_percent_of_the_mean_size": 9.4, "mean_absolute_difference_in_changes_between_members_as_percent_of_their_mean_size": 9.3}}}]}